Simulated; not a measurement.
{"title": "Ordered monolayers of R–PO(OH)₂ (R = phenyl) on bare α-Al₂O₃(1-102)", "method": "Plane-wave PAW DFT in VASP 6.6.1, at 0 K with no vibrations. rev-vdW-DF2 relaxed the structures, and r²SCAN+rVV10, optB88-vdW and BEEF-vdW are single points on those. The three vdW-DFs use VASP's recommended PAW datasets at 500 eV, and r²SCAN+rVV10 harder ones at 600 eV. The single points have real-space projectors, a dipole correction and on a metal a finer mesh of k-points than the relaxations. Smearing is Gaussian, of 0.15 eV on a metal and otherwise 0.03, and energies are extrapolated to none. At each density, rigid molecules with extended chains were packed from random starts, the learned potential PET-MAD-S with D3 relaxed and varied the best of those, and DFT relaxed the lowest few. The free molecule is the lowest of up to four conformers, with its chain extended. A second search on the potential began from the lowest arrangements of the heads and their protons that it had found with ethyl tails.", "known_errors": "This kind of calculation missed our marks against measured monolayers, each of which was compared at its measured density, or else at the one with the lowest energy per molecule. For 33 layers the change of work function was off by 0.5 to 0.6 eV (69 to 87%, by the functional), mostly too negative, which is about as poor as guessing one value. Only 8 of those were measured from a clean face, and there rev-vdW-DF2 was off by 0.4 eV (56%). The tilts of 22 were off by 23° (109%), mostly too large. The thicknesses of 13 were off by 18%, and the densities of 18 by 19%, both mostly too small. The energies are unchecked. A second, harder search of 55 random layers found a packing over 0.1 eV lower for 3 of them, by up to 0.3 eV (16%). It moved their changes of work function, which depend strongly on the packing, by about 0.14 eV (12%) on average, and by up to 1.6 eV. Finer k-points moved 16 layers' energies by at most 0.02 eV (0.3% on average). The layer is a perfect crystal with at most three molecules in its cell, on a flat face. So small a cell can space the heads unevenly, which overstates a layer's crowding. A real layer has disordered chains, domains and pinholes, and may rebuild the face, as thiolates do on Cu, Ag and Au by binding adatoms. The search started from the stated form of the head, with acidic protons free to move, so another form may be lower. No barrier to forming the layer, or to its falling apart, was calculated. The energies leave out the entropy that a gas loses on binding, and any solvent, so they don't by themselves say which density forms. ", "face": {"name": "bare α-Al₂O₃(1-102)", "made": "The slab was cut from the bulk crystal, with 3 layers of five planes, of which the lowest is held. Its back is bare and relaxed. It keeps the lattice constants of r²SCAN+rVV10, and was relaxed again in each layer's own cell."}, "molecule": {"formula": "C₆H₇O₃P", "smiles": "OP(=O)(O)c1ccccc1", "R": "phenyl"}, "equation": "R–PO(OH)₂ → RPO₃H* + H*", "notation": "* marks what is on the face, and a negative energy is downhill from the clean face and the gas. The H* is on one of the face's anions. A tilt is from the face's normal, and the thickness runs from the clean face's highest atom to each molecule's highest, both other than H, and is averaged over the cell's molecules. The change of work function is that of the vacuum level over the face, against that under the slab. It leaves out band bending.", "layers": [{"molecules_per_nm²": 4.11, "area_per_molecule_Å²": 24.3, "molecules_in_the_cell": 2, "k_points": "2×3", "energy_of_the_equation_per_molecule_eV": {"rev-vdW-DF2": -4.35, "r²SCAN+rVV10": -4.71, "optB88-vdW": -4.66, "BEEF-vdW": -3.72}, "energy_per_area_in_rev-vdW-DF2_eV_per_nm²": -17.9, "change_of_work_function_eV": {"rev-vdW-DF2": -0.78, "r²SCAN+rVV10": -0.71, "optB88-vdW": -0.78, "BEEF-vdW": -0.65}, "tilt_of_each_tail_degrees": [30, 27], "thickness_Å": 6.3, "each_molecule's_bonds_to_the_face_Å": ["O–Al 1.82, O–Al 1.87", "O–Al 1.83, O–Al 1.86"], "packings_relaxed_with_the_potential": 478, "DFT's_other_packings_above_it_eV_per_molecule": [0.06, 0.07], "notes_on_the_results": {"doubts": ["Protons moved as it relaxed. In each cell the molecules have given 3 to the face, where by the equation they give 2. The values are of the relaxed structure."]}}, {"molecules_per_nm²": 2.74, "area_per_molecule_Å²": 36.5, "molecules_in_the_cell": 2, "k_points": "2×3", "energy_of_the_equation_per_molecule_eV": {"rev-vdW-DF2": -4.32, "r²SCAN+rVV10": -4.64, "optB88-vdW": -4.6, "BEEF-vdW": -3.78}, "energy_per_area_in_rev-vdW-DF2_eV_per_nm²": -11.8, "change_of_work_function_eV": {"rev-vdW-DF2": -0.17, "r²SCAN+rVV10": -0.09, "optB88-vdW": -0.16, "BEEF-vdW": -0.07}, "tilt_of_each_tail_degrees": [70, 38], "thickness_Å": 5.0, "each_molecule's_bonds_to_the_face_Å": ["O–Al 1.87, O–Al 1.88", "O–Al 1.81, O–Al 1.82"], "packings_relaxed_with_the_potential": 480, "DFT's_other_packings_above_it_eV_per_molecule": [0.07, 0.12], "notes_on_the_results": {"doubts": ["Protons moved as it relaxed. In each cell the molecules have given 3 to the face, where by the equation they give 2. The values are of the relaxed structure."]}}], "between_the_densities": {"molecules_per_nm²_with_the_lowest_energy_per_molecule": {"rev-vdW-DF2": 4.11, "r²SCAN+rVV10": 4.11, "optB88-vdW": 4.11, "BEEF-vdW": 2.74}, "one_density_is_within_0.05_eV_of_the_lowest_in_every_method": false, "energy_of_each_added_molecule_eV": {"from 2.74 to 4.11 per nm²": {"rev-vdW-DF2": -4.4, "r²SCAN+rVV10": -4.8, "optB88-vdW": -4.8, "BEEF-vdW": -3.6}}, "note": "An added molecule's energy is a small difference between two layers, which magnifies their errors several times."}, "structure_of_one_layer": {"molecules_per_nm²": 4.11, "cell_Å": [[8.369, -4.509, 0.0], [2.429, 4.509, 0.0], [0.0, 0.0, 36.0]], "atoms_Å": ["O 1.94 0.21 1.00 held", "O 2.41 2.87 1.00 held", "Al 1.07 1.70 1.41 held", "Al 4.14 2.96 1.41 held", "O 4.37 1.15 1.92 held", "O 7.80 -3.60 1.92 held", "Al 2.88 0.31 2.69 held", "Al 10.35 -0.80 2.69 held", "O 1.77 1.75 3.13 held", "O 3.79 3.58 3.13 held", "O 5.49 1.72 4.43", "O 7.66 -2.36 4.43", "Al 4.41 3.18 4.82", "Al 1.11 2.06 4.82", "O 1.23 0.35 5.56", "O 2.92 2.35 5.56", "Al 2.18 4.02 6.27", "Al 3.03 0.64 6.27", "O 7.02 -3.55 6.61", "O 4.84 0.54 6.60", "O 2.37 0.90 8.01", "O 2.77 3.58 8.01", "Al 9.64 -2.15 8.30", "Al 6.31 -3.27 8.34", "O 4.73 1.81 9.11", "O 8.18 -2.99 9.05", "Al 3.27 0.91 9.90", "Al 2.28 4.36 9.83", "O 2.18 2.43 10.18", "O 5.91 -2.51 10.01", "O 6.13 -2.04 1.00 held", "O 6.60 0.61 1.00 held", "Al 5.25 -0.55 1.41 held", "Al 8.32 0.70 1.41 held", "O 8.56 -1.10 1.92 held", "O 3.61 -1.35 1.92 held", "Al 7.07 -1.94 2.69 held", "Al 6.16 1.46 2.69 held", "O 5.96 -0.50 3.13 held", "O 7.98 1.32 3.13 held", "O 9.68 -0.54 4.42", "O 3.47 -0.10 4.43", "Al 8.60 0.92 4.82", "Al 5.28 -0.20 4.82", "O 5.41 -1.91 5.53", "O 7.09 0.09 5.53", "Al 6.35 1.76 6.25", "Al 7.22 -1.62 6.24", "O 2.84 -1.28 6.63", "O 9.05 -1.72 6.60", "O 6.56 -1.34 7.92", "O 6.92 1.33 7.96", "Al 5.47 0.10 8.29", "Al 2.17 -1.01 8.35", "O 8.89 -0.50 9.10", "O 3.98 -0.70 9.12", "Al 7.39 -1.42 9.83", "Al 6.57 2.07 9.81", "O 6.36 0.11 10.10", "O 1.71 -0.18 10.19", "O 10.44 2.76 11.57", "P 9.93 1.51 12.35", "O 10.14 0.24 11.52", "O 8.45 1.65 12.87", "C 10.80 1.39 13.90", "C 12.09 1.91 14.06", "C 12.76 1.75 15.27", "C 12.15 1.07 16.33", "C 10.86 0.56 16.18", "C 10.19 0.71 14.97", "H 7.69 1.78 12.22", "H 12.58 2.48 13.25", "H 13.76 2.17 15.39", "H 12.69 0.95 17.28", "H 10.38 0.02 17.00", "H 9.18 0.31 14.85", "O 6.17 2.27 11.58", "P 4.82 1.99 12.33", "O 4.09 0.83 11.57", "O 4.01 3.26 12.44", "C 5.31 1.42 13.96", "C 5.50 2.38 14.97", "C 6.00 1.98 16.21", "C 6.32 0.64 16.44", "C 6.13 -0.31 15.43", "C 5.61 0.08 14.20", "H 4.14 3.87 11.18", "H 5.26 3.43 14.77", "H 6.15 2.73 16.99", "H 6.72 0.33 17.41", "H 6.37 -1.36 15.61", "H 5.45 -0.67 13.42", "H 5.68 -0.00 10.81", "H 1.54 2.34 10.92"]}, "run_times": ["rev-vdW-DF2 relaxation of a molecule in VASP, with the learned potential PET-MAD-S choosing the steps, 2 runs (17 atoms): 363 to 450 s each on 32 vCPUs (AMD EPYC, Intel Xeon).", "single points of a molecule in VASP, in rev-vdW-DF2, optB88-vdW, BEEF-vdW (17 atoms): 207 s on 32 vCPUs (Intel Xeon).", "single points of a molecule in VASP, in r²SCAN+rVV10 (17 atoms): 248 s on 32 vCPUs (AMD EPYC).", "search over packings with the learned potential PET-MAD-S and D3, 20 runs (86 to 124 atoms): 394 to 2,010 s each on 32 vCPUs (AMD EPYC, Intel Xeon).", "rev-vdW-DF2 relaxation in VASP, with the learned potential PET-MAD-S choosing the steps, 12 runs (60 to 124 atoms): 182 to 562 s each on 32 vCPUs (AMD EPYC, Intel Xeon).", "single points in VASP, in rev-vdW-DF2, optB88-vdW, BEEF-vdW, 4 runs (60 to 124 atoms): 183 to 745 s each on 32 vCPUs (AMD EPYC).", "single points in VASP, in r²SCAN+rVV10, 4 runs (60 to 124 atoms): 384 to 1,073 s each on 32 vCPUs (AMD EPYC, Intel Xeon).", "single points in VASP, in rev-vdW-DF2, with spin, 2 runs (94 to 124 atoms): 423 to 477 s each on 32 vCPUs (AMD EPYC)."]}